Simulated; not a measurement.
{"reaction": "Ti(CH3)2Br2 + Al(CH3)3 → Ti(CH3)3Br + Al(CH3)2Br", "what": "Exchange of ligands in the gas: Br on Ti changes places with CH3 on the Al of Al(CH3)3.", "about": "One reaction of two uncharged molecules in the gas. The first is a precursor for atomic layer or chemical vapour deposition, a fragment of one or the product of its earlier exchanges, and the other a co-reactant, etchant, by-product or radical that it may meet. Such reactions run where doses overlap, and are only analogues of those on a surface. The reaction was listed by rule, so the same pair may react faster in another way, and its molecules may never have been made. Each is taken as a monomer, though some, such as BH3 and many of Al's, dimerise. Formulas show which atoms are joined, and no multiple bonds.", "method": {"program": "PySCF 2.15.1, in Gaussian basis sets with density fitting. Elements beyond Kr have scalar-relativistic core potentials, and lighter ones no relativity.", "search": "The learned potential OrbMol-v2 searched each molecule's shapes, conformers and spins. It sought the path from random guesses with the bonds half made, and by drawing the free molecules together, and followed each saddle down on both sides. Isomers of one complex are taken to interconvert freely.", "structures": "The lowest few forms of each molecule and the lowest path's saddles were relaxed in ωB97X-D3(BJ), in def2-TZVP with def2-SVP on C and H. So were that path's intermediates, and the reactants' complex and the deepest one where the potential binds them by over 34 kJ/mol, in one whole spin. That functional also gave the harmonic vibrations (by finite differences), the dipoles, the Mayer bond orders and the Hirshfeld charges, whose free atoms are spherical, spin-restricted Hartree–Fock ones.", "energies": "Single points on those structures in def2-TZVPD, with no counterpoise correction. ωB97M-V is the main method, and each molecule has the spin that is lowest in it. Open shells are unrestricted, and so is a singlet saddle, pair's complex or molecule with a partly filled d shell, where ωB97X-D3(BJ) finds that lower. Those states were tested for stability only in that functional, from which the others start. The d⁰ molecules of Cr, Ru and Os were tested too, unless a doubt says otherwise, but are taken as open shells only where all four functionals prefer that by 8 kJ/mol or more, since exact exchange favours it. Other singlet molecules are restricted and untested. r²SCAN has no exact exchange, and usually puts barriers too low. Spin–orbit coupling is left out, but for the levels of free O, OH and halogen atoms, which are from separate first-order PBE0 runs in our DFT code.", "CCSD(T)": "On restricted Hartree–Fock orbitals with a frozen core, in def2-TZVPP, plus MP2's change on going to def2-QZVPP. It isn't extrapolated to a complete basis. Transition metals' outer s and p shells, and the d shells of Ga to Br and In to I, are correlated in these valence bases with no counterpoise correction, which overbinds their saddles and complexes (by up to 26 kJ/mol, or 39%, in a few tests in MP2).", "thermal_terms": "Ideal gases at 1 bar, of rigid rotors with unscaled harmonic vibrations, each in one conformer. The entropy of modes under about 100 cm⁻¹ is damped by Grimme's formula. All the methods share these terms.", "rates": "Transition-state theory from the free reactants over each saddle, with Eckart's tunnelling. That is in series with their meeting, as hard spheres 5 Å across, and with the products' parting, by detailed balance with such a meeting (or for a single product, with its falling apart at kT/h). They're forward rates, in the limit of high pressure, with any complex in a steady state. An error of 10 kJ/mol changes one eightfold at 300 °C. The shared entropies' error can be tenfold too, and isn't in the spread."}, "known_errors": ["Against measurements on small molecules, ωB97M-V missed three of our five marks. Its reaction enthalpies are off by 7 kJ/mol on average (8%) in 27 cases with no transition metal, which passed, and by 20 (24%) in 14 with one, which missed. Its 16 rates of abstraction are off threefold on average, which passed. Its 12 other rates are off twentyfold, and their changes between like cases by 106%, which missed. The worst are its only two of transition metals: Ti(NMe2)4 with NH3 is ten million times too slow, for no known reason, and Fe(CO)4 with H2, which changes spin, 20,000 times too fast. Its 20 activation energies are off by 7 kJ/mol (42%), which missed. In that order CCSD(T), which lacks that Ti case, is off by 6%, 16%, elevenfold, eightfold and 21%. Four more cases have no calculated rate. Nearly all the rates are of silanes and germanes, and none is of Mo, W, Ru, Rh or Ir, nor of an exchange between centres, a silylation, an addition to an oxo or a transfer of O.", "In 47 random cases with a rate, most of them small, a separate search from other random starts gave one over ten times higher in 1 (2%), by 300,000 times, and over ten times lower in 2.", "DFT refines only the potential's lowest saddle for a stage, unless that fails. "], "molecules": {"Ti(CH3)2Br2": {"spin": "singlet", "reacting_bonds": ["Ti–Br 2.34 Å, order 1.10"], "dipole_D": 2.17, "symmetry_number": 2}, "Al(CH3)3": {"spin": "singlet", "reacting_bonds": ["Al–C 1.96 Å, order 1.05"], "dipole_D": 0.01, "symmetry_number": 6}, "Ti(CH3)3Br": {"spin": "singlet", "reacting_bonds": ["Ti–C 2.04 Å, order 1.14"], "dipole_D": 2.21, "symmetry_number": 3}, "Al(CH3)2Br": {"spin": "singlet", "reacting_bonds": ["Al–Br 2.27 Å, order 1.12"], "charges_e": ["Al +0.55"], "dipole_D": 2.3, "symmetry_number": 2}}, "reaction_enthalpy_at_298_K_kJ_mol": {"ωB97M-V": 15.3, "PW6B95-D3(BJ)": 21.2, "PBE0-D3(BJ)": 19.5, "r²SCAN-D4": 22.1, "CCSD(T)": 23.9, "range": "8.6 kJ/mol, 42% of their mean size", "signs": "agree"}, "of_which_zero_point_kJ_mol": -3.1, "reaction_entropy_at_298_K_J_mol_K": 17.5, "ωB97M-V_reaction_free_energy_at_1_bar_kJ_mol": {"100 °C": 9.0, "200 °C": 7.4, "300 °C": 5.8, "400 °C": 4.2}, "paths": [{"whole_spin": "singlet", "tries": 64, "path": "The lowest found. A lower one may exist.", "stages": [{"no_barrier": "On the potential the free reactants can fall together into an intermediate with both the old and the new bonds with no barrier. ωB97X-D3(BJ) single points at 18 places on that approach, from +3 to -62 kJ/mol over those molecules in their lowest spins, show none over 4 kJ/mol, though one between two of them wouldn't show, and that functional and basis tend to bind more than ωB97M-V does."}, {"no_barrier": "On the potential the free products can fall together into an intermediate with both the old and the new bonds with no barrier. ωB97X-D3(BJ) single points at 19 places on that approach, from +3 to -86 kJ/mol over those molecules in their lowest spins, show none over 4 kJ/mol, though one between two of them wouldn't show, and that functional and basis tend to bind more than ωB97M-V does."}], "lowest_complexes_found": [{"what": "the products' complex", "enthalpy_over_the_free_reactants_at_298_K_kJ_mol": {"ωB97M-V": -55.3, "PW6B95-D3(BJ)": -52.3, "PBE0-D3(BJ)": -51.4, "r²SCAN-D4": -37.8, "range": "17.5 kJ/mol, 36% of their mean size", "signs": "agree"}, "entropy_at_298_K_J_mol_K": -166.4, "parting": ["Ti–Br 2.68 Å, order 0.50", "Al–C 4.36 Å, order 0.00"], "forming": ["Ti–C 2.04 Å, order 1.19", "Al–Br 2.42 Å, order 0.63"], "other_bonds_between_the_two": ["Br–Al 2.44 Å, order 0.58"], "charge_on_the_first_reactants_atoms_e": 0.06}, {"what": "an intermediate with both the old and the new bonds", "enthalpy_over_the_free_reactants_at_298_K_kJ_mol": {"ωB97M-V": -29.5, "PW6B95-D3(BJ)": -41.2, "PBE0-D3(BJ)": -33.4, "r²SCAN-D4": -23.9, "range": "17.3 kJ/mol, 54% of their mean size", "signs": "agree"}, "entropy_at_298_K_J_mol_K": -194.4, "parting": ["Ti–Br 2.64 Å, order 0.59", "Al–C 2.05 Å, order 0.68"], "forming": ["Ti–C 2.40 Å, order 0.52", "Al–Br 2.43 Å, order 0.58"], "other_bonds_between_the_two": ["Ti–Al 2.76 Å, order 0.18", "Ti–C 2.90 Å, order 0.15"], "charge_on_the_first_reactants_atoms_e": -0.03}]}], "rates": {"no_saddle": "The methods enter only by the reaction's free energy, so their agreement says nothing of the rate's error.", "°C": [100, 200, 300, 400], "log10_rate_constant_cm3_per_molecule_and_s": {"ωB97M-V": [-10.9, -10.4, -10.1, -9.9], "PW6B95-D3(BJ)": [-11.7, -11.0, -10.6, -10.3], "PBE0-D3(BJ)": [-11.4, -10.8, -10.5, -10.2], "r²SCAN-D4": [-11.8, -11.1, -10.7, -10.4], "CCSD(T)": [-12.1, -11.3, -10.8, -10.5], "range": [1.2, 0.9, 0.7, 0.6]}, "ωB97M-V_log10_chance_per_collision": [-1.3, -0.9, -0.7, -0.5], "ωB97M-V_limited_at_300_°C_by": "the products' parting, so this is only a ceiling, and the need to line up can make the real rate far lower"}, "run_times": ["search over shapes, conformers and spins, with the learned potential OrbMol-v2, 4 runs (10 to 14 atoms): 22 to 31 s each on 4 vCPUs (AMD EPYC, Intel Xeon).", "ωB97X-D3(BJ) relaxations and vibrations, and single points in four functionals, in PySCF, 2 runs (11 to 14 atoms): 309 to 389 s each on 8 vCPUs (AMD EPYC).", "ωB97X-D3(BJ) relaxations and vibrations, and single points in four functionals, in PySCF, 2 runs (10 to 13 atoms): 243 to 320 s each on 4 vCPUs (AMD EPYC).", "search for a reaction's path, with the learned potential OrbMol-v2 (24 atoms): 948 s on 16 vCPUs (AMD EPYC).", "ωB97X-D3(BJ) single points along a path, in PySCF, 2 runs (24 atoms): 811 to 842 s each on 16 vCPUs (AMD EPYC).", "ωB97X-D3(BJ) relaxation of a complex, its vibrations, and single points in four functionals, in PySCF, 3 runs (24 atoms): 2,535 to 5,926 s each on 16 vCPUs (AMD EPYC).", "CCSD(T) in a triple-zeta basis, and MP2 in that and a quadruple-zeta one, in PySCF, 2 runs (11 to 14 atoms): 1,646 to 1,950 s each on 16 vCPUs (AMD EPYC).", "CCSD(T) in a triple-zeta basis, and MP2 in that and a quadruple-zeta one, in PySCF, 2 runs (10 to 13 atoms): 348 to 398 s each on 8 vCPUs (AMD EPYC)."]}